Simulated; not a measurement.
{"formula": "Fr5KBr6", "space_group": "C2/m", "property": "orbital make-up of the electronic states", "method": {"name": "r²SCAN+rVV10, with Löwdin's projections of the states", "program": "our DFT code", "known_error": "In our tests on 61 crystals, our DFT code and VASP agreed within 0.05 eV on a centre and 1 point on a share nine times in ten, but another choice of orbitals often changes a share by 10 to 60% of itself, and typically moves a centre by 0.1 eV, or by 0.3 for an early metal's d and 0.7 for a metal's p."}, "notes": ["Our DFT code projects the states on free atoms' orbitals, made orthogonal by Löwdin's method, and our own script averages over energy, so counts and shares are approximate.", "A shell's centre is the mean energy of the middle 80% of its filled states, over all its element's atoms, and its marks are the means around their 10% and 90% points. Its count includes its share of the bonds, so a formally empty shell has one too.", "Energies are from the valence-band top, and states are counted down to −17 eV. A shell may have gaps between its marks, so its centre is a mean and needn't be a level. Weight in a distant band can pull a mark far out, and the centre too.", "The shares of the highest filled and the lowest empty state are means over any states that are degenerate with them. Those within 0.3 eV can differ, since a flatter band nearby can outweigh that state.", "These states are calculated without spin–orbit coupling, which would split Br 4p.", "The remaining notes are on the crystal's structure and ground state.", "Nearly all the compounds of Fr from which the hull is built are copies of like elements' compounds, so a missing competing phase is likelier than usual.", "The gap of a halide in r²SCAN+rVV10 is typically 25 to 35% too narrow, by our tests.", "With spin–orbit coupling a gap in r²SCAN+rVV10 is usually too narrow, so it needn't be nearer the real one than the gap without."], "caution": "Some of these results are doubtful; see the notes after them.", "structure": {"cell": {"a": 8.893, "b": 15.322, "c": 8.832, "beta": 109.54}, "sites": [["Fr", "2a", 0, 0, 0], ["Fr", "4g", 0, 0.3259, 0], ["Fr", "4h", 0, 0.1642, 0.5], ["K", "2d", 0, 0.5, 0.5], ["Br", "4i", 0.2712, 0, 0.7445], ["Br", "8j", 0.2327, 0.3443, 0.7344]], "relaxed_in": "r²SCAN+rVV10", "starting_structure": "a guess, made by putting other elements into another crystal's structure, with its cell estimated from like compounds, by learned potentials and a fit to DFT's volumes"}, "values": {"filled_shells": {"K 3p": {"electrons_per_atom": 6.0, "centre_eV": -11.63, "lower_mark_eV": -11.7, "upper_mark_eV": -11.6}, "Br 4p": {"electrons_per_atom": 5.8, "centre_eV": -0.35, "lower_mark_eV": -0.7, "upper_mark_eV": -0.1}}, "shares_within_0.3_eV_of_the_valence_band_top_percent": {"Br 4p": 95, "the rest": 5}, "shares_within_0.3_eV_of_the_conduction_band_bottom_percent": {"Br 4p": 2, "the rest": 98}, "shares_of_the_highest_filled_state_percent": {"Br 4p": 93, "the rest": 7}, "shares_of_the_lowest_empty_state_percent": {"the rest": 100}}, "ground_state": {"method": "r²SCAN+rVV10", "program": "our DFT code", "energy_above_hull_meV_per_atom": 57, "magnetic_order": "none"}, "notes_on_the_results": {"notes": ["The highest energy at which K 3p holds most of the states is −11.60 eV, and the next band begins 5.90 eV above that.", "The rest of the states lies in shells that aren't named, such as most elements' outer s, or in no orbital, as between the atoms. At the conduction-band bottom it is so large that the named shells are a poor description. Most metals' empty p shells aren't projected on, so their neighbours' counts and shares take in part of that weight."]}, "run_times": {"this_property": ["Our DFT code, r²SCAN+rVV10 single point with density of states (12 atoms, 48 k-points, 448-point k-mesh for the density of states): 99 s on 16 vCPUs (Intel Xeon)."]}}